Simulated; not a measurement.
{"material": "P6₃/mmc Zr(0001) on P-3m1 Bi₄GeTe₇(0001)", "family": "metals on semiconductors and insulators", "design": {"substrate": "Bi4GeTe7", "film": "Zr", "fit": 1}, "method": "Our DFT code. r²SCAN+rVV10 with PAW at 480 eV and a dipole correction, on two stoichiometric slabs that meet at one interface, in vacuum. A metal's slab is about 12 Å thick, and another's about 18 to 22 Å, or less in the densest crystals. The learned potential PET-MAD, with D3, thins the strained film, relaxes each slab's far face, and searches the placings of a few stored endings. It moves a magnetic metal, and some other magnets, only as a whole, and those thin as a usual metal does. For up to three pairs of endings, DFT then relaxes up to 6 Å on each side of the interface, with the rest of the film rigid, and the same atoms of each slab alone. The values are those of the pair with the highest work of separation less the cost of its two cuts, which is the potential's less what the bare slabs gain in DFT. Band edges are the unstrained bulk crystals' in HSE06, plus spin–orbit shifts from r²SCAN in VASP where an element is as heavy as Cu (in a magnet, only with Se, Br, Te or I). They are lined up by the atoms' potentials in each slab's middle, and followed to the interface along any field there. Where a metal's carriers enter r²SCAN's own bands, they are read just behind the relaxed atoms. The crystals were relaxed once beforehand in VASP's r²SCAN+rVV10, and PET-MAD ranked their faces.", "check_against_measurements": {"summary": "The barriers were compared with published measurements on 249 pairs, whatever face was measured and with a pair's two barriers related by its measured gap, and were 0.45 eV off for electrons and 0.53 for holes (root mean square), with the largest misses on wide gaps. Their differences between two substrates under one metal beat predicting none, though for electrons only narrowly without the gaps of over 5 eV, but those between two metals on one substrate didn't: they were 0.44 eV off against 0.38, though 70% of those measured at 0.2 eV or more had the right sign. The works were compared with those of 62 pairs, mostly from liquid drops on ceramics or glass and then raised by 28% (the median by which the solid metals' calculated surface energies exceed their liquids' measured surface tensions), and were 0.76 J/m² too high on average, most of all on nitrides, SiC and diamond, and their differences were worse than predicting none (1.04 against 0.54 J/m²). The dipole is unchecked. Where two metals' barriers were calculated to differ by 0.65 eV or more, the measured difference was typically a third of that, so a ranking of metals is the calculation's, and may not hold in real contacts. The 25 electron barriers that were calculated at 0.6 eV or less, with 1.5 eV or more for holes, were 0.5 eV too low on average. About a fifth of the library was added after this comparison: most of its magnets, ordered alloys and semimetals, every crystal of over 24 atoms, and those with Pr, Nd or a noble gas. Eleven electron barriers with those metals, seven of them Cr's, were then 0.77 eV off, or 0.43 without Cr on BN, which was 2.2 eV too low. Three more were stopped unfinished.", "properties": {"electron barrier": {"bar": "missed, with an error in a change of substrate of 0.63 eV, against a bar of 0.40 and 1.31 for predicting no change", "least_change_taken_as_resolved": "0.65 eV"}, "hole barrier": {"bar": "missed, with an error in a change of substrate of 0.80 eV, against a bar of 0.40 and 1.71 for predicting no change", "least_change_taken_as_resolved": "0.8 eV"}}, "failed": {"a barrier's change between two metals on one substrate": "an error of 0.44 eV, against a bar of 0.40 and 0.38 for predicting no change", "work of separation": "an error in a change of 1.04 J/m², against a bar of 0.45 and 0.54 for predicting no change"}}, "known_limit": "Against measurements of liquid metals on crystals with a gap, this method's works of separation did worse than predicting no change. They are those of ideal, clean faces, and can be many times the measured ones, above all on diamond, SiC and nitrides.", "no_result": "The band edges of bulk Bi₄GeTe₇ couldn't be calculated, so no DFT was run on the interface. The electrons did not reach self-consistency.", "run_times": ["structure search with the learned potential PET-MAD and D3 (83 atoms): 134 s on 16 vCPUs (AMD EPYC).", "r²SCAN+rVV10 potentials and edges of a bulk crystal in our DFT code (12 atoms): 7 s on 16 vCPUs (AMD EPYC).", "HSE06 band edges of a bulk crystal in our DFT code (12 atoms): 29 s on 16 vCPUs (AMD EPYC).", "a step, with no result: 416 s on 16 vCPUs (AMD EPYC)."]}